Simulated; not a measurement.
{"formula": "Y3MnGaS7", "space_group": "P6_3", "property": "surface energy and band edges", "of": {"face": "(1 0 -1 1)", "terminations": ["half a plane of S, with S at 0.17 Å and Mn at 0.64 Å beneath it as cut", "GaS, with half a plane of S at 0.29 Å and S at 0.39 Å beneath it as cut"]}, "method": {"name": "r²SCAN on a slab", "program": "dft"}, "notes": ["The cut isn't flat, but goes round some atoms.", "The cut breaks 7.9 Y–S (2.79 to 2.99 Å), 3.0 Mn–S (2.50 to 2.62 Å) and 2.0 Ga–S (2.25 Å) bonds per nm², besides 2.0 Y–Mn (3.39 Å) and 1.0 Mn–Mn (3.07 Å) contacts, for the two new faces together.", "The slab's two sides differ, so its energy and stress are their means, and any pair of numbers is in the order of the terminations.", "The slab is bare and stoichiometric. A learned potential (PET-OMat) chose its cut.", "The remaining notes are on the crystal's structure and ground state.", "r²SCAN can choose the wrong magnetic order, or give one to a crystal that really has none."], "caution": "Some of these results are doubtful; see the notes after them.", "values": {"mean_surface_energy_J_per_m2": null, "ionisation_energy_eV": null, "electron_affinity_eV": null}, "structure": {"cell": {"a": 9.693, "c": 6.147}, "sites": [["Y", "6c", 0.1516, 0.3794, 0], ["Mn", "2a", 0, 0, 0.3211], ["Ga", "2b", "1/3", "2/3", 0.4251], ["S", "2b", "1/3", "2/3", 0.7907], ["S", "6c", 0.0912, 0.5724, 0.2658], ["S", "6c", 0.1044, 0.2425, 0.587]], "relaxed_in": "r²SCAN", "starting_structure": "a guess, made by putting other elements into another crystal's structure, and relaxing or resizing it with learned potentials", "slab": {"atoms": 120, "thickness_A": 24.8, "surface_cell": {"a": 9.69, "b": 11.48, "gamma": 65.0}}}, "ground_state": {"method": "r²SCAN", "program": "dft", "energy_above_hull_meV_per_atom": 12, "magnetic_order": "antiferromagnetic"}, "notes_on_the_results": {"notes": ["As cut, the slab has an electric field inside, from a polar cut or from charge that passes between its sides, and it wasn't relaxed. Another termination of this face needn't have one. Such a field tilts a slab's levels, and makes its energy depend on its thickness. So its figures are unreliable, and none is given as a value.", "The remaining notes are on the crystal's structure and ground state.", "Without a U, the gap in r²SCAN of a compound with moments on an open d shell can be several times too narrow."], "on_the_method": {"known_error": "None applies, since it gives no value."}}, "run_times": {"this_property": ["The learned potential PET-OMat, first guess at the structure, which DFT may not use (24 atoms): 10 s on 4 vCPUs (AMD EPYC).", "The learned potential PET-OMat, screening and relaxations of candidate slabs, 6 runs: from 57 s (at most 96 atoms, 1 face) to 8.2 min (at most 96 atoms, 12 faces) on 16 vCPUs (AMD EPYC), summing to 20 min.", "r²SCAN single point, 21 runs (spin-polarised): from 18 s (24 atoms, 36 k-points) to 15 min (120 atoms, 6 k-points, cell with vacuum) on 16 vCPUs (Intel Xeon), summing to 66 min.", "r²SCAN single point, 2 runs (120 atoms, 30 k-points, spin-polarised, cell with vacuum): 14 to 15 min each on 32 vCPUs (Intel Xeon).", "r²SCAN relaxation in a fixed cell, 6 runs (spin-polarised, cell with vacuum): from 69 s (48 atoms, 6 k-points, 5 steps) to 8.4 min (120 atoms, 8 k-points, 6 steps) on 16 vCPUs (Intel Xeon), summing to 24 min.", "r²SCAN single point with band energies, 4 runs (spin-polarised): from 21 s (24 atoms, 36 k-points, bands at 1 k-point) to 24 min (120 atoms, 10 k-points, bands at 17 k-points, cell with vacuum) on 16 vCPUs (Intel Xeon), summing to 41 min.", "HSE06 single point with band energies (24 atoms, 36 k-points, bands at 3 k-points, spin-polarised): 5.2 min on 16 vCPUs (Intel Xeon).", "HSE06 single point, 2 runs (spin-polarised, cell with vacuum): 3.6 min (48 atoms, 4 k-points) and 4.9 min (72 atoms, 2 k-points) on 16 vCPUs (Intel Xeon).", "Together these used 60 vCPU-hours.", "These runs were for 7 cuts of its faces together."]}}